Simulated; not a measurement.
{"material": "amorphous Si₇₉Ta₁₆Sc₅ oxide", "family": "silicate, aluminate and oxynitride glasses", "design": {"Al": 0, "Mg": 0, "Sr": 0, "La": 0, "Y": 0, "Sc": 5, "Ta": 16, "Ti": 0, "nitrogen": 0}, "nominal_atomic_percent": {"Si": 25.86, "Ta": 5.24, "Sc": 1.64, "O": 67.27}, "method": "One small cell of this glass, which a learned potential quenched from the melt. r²SCAN in the DFT code relaxed the atoms without spin, in a cell whose volume the potential had set, and HSE06 was run on the result. A gap lies between a cell's highest filled and lowest empty levels at Γ, so tail and defect states count. The formation energy is from the elements' crystals and O₂ and N₂ molecules, with no correction. The quench is many orders of magnitude faster than any real melt's, and the glass has no hydrogen or pores, so a deposited film may be denser or lighter. This composition may crystallise or unmix when it is really melted.", "check_against_measurements": "None of these values has been checked against measurements.", "atoms_in_the_cell": {"O": 54, "Sc": 1, "Si": 20, "Ta": 5}, "shows_crystalline_order": false, "formation_energy_ev_per_atom": -2.932, "r2scan_gap_ev": 4.387, "hse06_gap_ev": 5.564, "relaxation": {"converged": true, "steps": 8, "energy_change_ev": -0.166, "largest_force_left_ev_per_angstrom": 0.046}, "structure_from_the_learned_potential": {"cubic_cell_side_angstrom": 10.691, "positions_angstrom": {"O": [[6.189, 9.151, 3.759], [3.312, 1.989, 7.859], [0.345, 6.382, 6.73], [8.156, 2.356, 4.899], [3.773, 4.78, 3.299], [3.676, 8.954, 4.305], [10.014, 6.818, 1.711], [1.729, 8.546, 5.927], [6.292, 4.272, 3.929], [9.905, 7.986, 8.308], [9.511, 8.879, 0.039], [4.987, 0.057, 8.72], [0.343, 3.928, 10.349], [9.397, 10.569, 8.703], [7.898, 6.825, 0.172], [6.686, 0.059, 1.788], [2.677, 2.644, 10.335], [5.553, 5.73, 1.697], [5.303, 6.747, 4.11], [1.274, 5.387, 2.772], [2.854, 4.624, 8.607], [0.179, 7.277, 4.212], [2.183, 0.359, 4.765], [3.502, 2.014, 2.664], [2.669, 9.251, 10.344], [1.197, 6.532, 9.267], [1.094, 2.642, 1.779], [5.47, 1.53, 6.454], [5.798, 1.625, 3.933], [6.576, 6.106, 8.612], [4.212, 10.445, 1.682], [7.494, 8.631, 8.991], [4.29, 7.938, 2.027], [3.599, 10.174, 6.774], [9.479, 2.638, 8.698], [5.463, 7.687, 10.404], [5.043, 3.46, 9.171], [1.508, 0.048, 2.153], [8.369, 1.278, 10.64], [2.296, 5.989, 5.09], [8.431, 0.028, 3.692], [1.672, 7.92, 2.128], [0.367, 1.288, 10.266], [8.361, 3.869, 0.028], [3.399, 6.165, 0.07], [5.112, 4.325, 6.275], [1.884, 3.361, 4.393], [6.22, 2.556, 1.072], [3.597, 7.191, 8.332], [8.565, 2.403, 2.315], [10.51, 1.589, 3.94], [9.574, 5.361, 8.738], [7.367, 3.481, 7.115], [8.116, 8.515, 2.228]], "Sc": [[4.017, 9.035, 8.915]], "Si": [[4.907, 8.213, 3.594], [2.296, 4.833, 3.921], [2.768, 6.144, 9.216], [9.586, 3.999, 9.621], [4.404, 0.822, 7.435], [9.082, 9.056, 9.164], [7.392, 9.807, 2.862], [3.425, 3.152, 8.995], [8.935, 1.589, 3.684], [1.136, 2.607, 0.194], [8.904, 7.764, 1.06], [5.272, 5.324, 3.29], [0.598, 6.85, 2.687], [7.849, 2.533, 0.864], [1.147, 7.071, 5.513], [6.903, 7.289, 9.684], [2.753, 9.714, 5.427], [9.584, 1.243, 9.556], [4.657, 6.792, 0.867], [10.615, 6.537, 8.272]], "Ta": [[1.667, 1.696, 3.369], [2.624, 9.443, 1.482], [5.205, 1.338, 2.188], [6.016, 4.436, 7.857], [6.386, 2.863, 5.31]]}}, "structure_relaxed_by_dft": {"cubic_cell_side_angstrom": 10.691, "positions_angstrom": {"O": [[6.169, 9.194, 3.753], [3.259, 2.016, 7.817], [0.371, 6.368, 6.754], [8.156, 2.347, 4.928], [3.804, 4.78, 3.334], [3.681, 8.91, 4.34], [10.003, 6.791, 1.743], [1.705, 8.547, 5.921], [6.32, 4.272, 3.955], [9.913, 7.972, 8.337], [9.516, 8.863, 0.07], [4.939, 0.097, 8.684], [0.36, 3.913, 10.329], [9.393, 10.548, 8.72], [7.916, 6.812, 0.198], [6.685, 0.085, 1.768], [2.686, 2.631, 10.317], [5.563, 5.713, 1.709], [5.363, 6.751, 4.117], [1.317, 5.414, 2.757], [2.93, 4.648, 8.617], [0.159, 7.238, 4.237], [2.171, 0.323, 4.671], [3.5, 1.995, 2.627], [2.668, 9.292, 10.332], [1.21, 6.513, 9.287], [1.091, 2.644, 1.764], [5.42, 1.548, 6.41], [5.819, 1.651, 3.884], [6.589, 6.096, 8.636], [4.208, 10.434, 1.719], [7.503, 8.612, 9.032], [4.278, 7.912, 2.05], [3.546, 10.21, 6.745], [9.495, 2.618, 8.696], [5.481, 7.677, 10.433], [5.062, 3.364, 9.123], [1.537, 0.114, 2.036], [8.383, 1.283, 10.644], [2.298, 5.999, 5.094], [8.408, 0.034, 3.696], [1.61, 7.984, 2.159], [0.367, 1.282, 10.26], [8.375, 3.863, 0.012], [3.407, 6.178, 0.09], [5.115, 4.32, 6.29], [1.887, 3.366, 4.365], [6.215, 2.582, 1.041], [3.597, 7.234, 8.349], [8.526, 2.402, 2.319], [10.491, 1.579, 3.894], [9.583, 5.349, 8.738], [7.324, 3.441, 7.127], [8.1, 8.518, 2.245]], "Sc": [[4.053, 9.06, 8.981]], "Si": [[4.919, 8.211, 3.605], [2.309, 4.855, 3.923], [2.79, 6.162, 9.227], [9.602, 3.979, 9.606], [4.346, 0.85, 7.396], [9.089, 9.042, 9.199], [7.372, 9.828, 2.848], [3.429, 3.14, 8.978], [8.906, 1.59, 3.683], [1.144, 2.592, 0.178], [8.905, 7.755, 1.095], [5.301, 5.334, 3.31], [0.598, 6.859, 2.711], [7.847, 2.533, 0.852], [1.142, 7.066, 5.523], [6.918, 7.258, 9.707], [2.727, 9.706, 5.406], [9.587, 1.231, 9.556], [4.667, 6.782, 0.893], [10.627, 6.529, 8.292]], "Ta": [[1.643, 1.724, 3.359], [2.617, 9.47, 1.479], [5.203, 1.362, 2.149], [6.005, 4.421, 7.867], [6.377, 2.847, 5.304]]}}, "run_times": ["a learned potential's quench at 7 K/ps in LAMMPS, 4 melts to a run, 4 runs (398 to 400 atoms): 3,326 to 3,943 s each on 4 vCPUs (AMD EPYC).", "a learned potential's quench of 6 small cells in LAMMPS (79 atoms): 227 s on 4 vCPUs (AMD EPYC).", "r²SCAN relaxation, 6 runs (79 to 83 atoms): 29 to 148 s each on 16 vCPUs (Intel Xeon).", "r²SCAN single point, 6 runs (79 to 83 atoms): 8 to 18 s each on 16 vCPUs (Intel Xeon).", "HSE06 single point, 6 runs (79 to 83 atoms): 24 to 34 s each on 16 vCPUs (Intel Xeon)."]}